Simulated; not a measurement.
{"subject": "Diffusion of Sn along the coincidence interface of Cu(111) with Ta-terminated trigonal Ta2N(0001)", "series": ["Solutes and the host's own atoms diffusing along the coincidence interface of Cu(111) with Ta-terminated trigonal Ta2N(0001), in which the moving element changes", "Diffusion of Sn along interfaces of Cu (fcc), in which the liner or cap changes"], "method": "Plane-wave PAW r²SCAN, at a cutoff of 510 eV, with no spin–orbit coupling, zero-point energy, tunnelling or entropy. The periodic cell has 435 sites and one defect, 15.8 Å from its images. Its size is fixed, as are the atoms at its second interface, 14.7 Å away through the Cu and 9.8 Å on the other side. The perfect crystal's cell has 108 sites, and meshes that are about as dense. A learned potential proposed the defect's forms and the hops between them, some of several atoms at once, from 4.5 Å into the Cu, where heights are negative, to 1.0 Å beyond the interface. The guest wasn't tried on the sites of the Ta2N or inside that, where it may lie lower. An optimiser of ours then relaxed on r²SCAN's forces the forms that might be lowest, and the forms and saddles of the lowest routes, aiming at 0.03 eV/Å, on 2 k-points and with a Gaussian smearing of 0.25 eV. Those runs had no spin. It passed by those of the host's hops that the potential, corrected by the case's DFT results, put about 0.3 eV or more under their route's top. Hops in which atoms pass from site to site in a ring round the cell were left out. Each relaxed hop was traced from end to end, in steps that move no atom by more than about 1 Å, so a short one may have no points but its ends and its top. No frequencies were calculated. Each energy is a single point on 12 k-points, with a search for lower electronic states, extrapolated from a smearing of 0.15 eV. There the program solves a few k-points and interpolates to the rest, and the search's trials take a coarser mesh. The other methods are such single points on r²SCAN's deciding structures, on 12 k-points, scaled to their own volume of Cu: PBEsol (480 eV, lengths × 0.9964) and RPBE (480 eV, lengths × 1.0269). Lengths, charges and moments are r²SCAN's. A route is a chain of hops that carries Sn on without end, at least partly along the named direction, and its migration barrier is its highest point over that defect's lowest form. A guest and its vacancy or extra atom travel together, within about half the cell's width, so routes on which they part are left out. Each activation energy counts from the lowest state in its own cell, so where the interface binds the mover it can have a higher one than the crystal and still carry more. An activation energy adds the cost of forming that defect from the lowest state of Sn in the same cell, with the host's atoms taken from or given to the perfect crystal.", "known_errors": "In random cases without a gap, a second search, twice as hard and on another potential, changed the easiest direction's value by 0.03 eV on average (2% of the mean value), and by over 0.1 eV in 4 of 32, and the other direction's by 0.02 eV on average (1% of the mean value), and by over 0.1 eV in 3 of 32. In tests, mostly of metals' grain boundaries, a new search in a cell of about twice the area changed the easiest direction's value by 0.15 eV on average (8% of the mean value), and by over 0.1 eV in 7 of 12, and the other direction's by 0.13 eV on average (6% of the mean value), and by over 0.1 eV in 3 of 11. One ordered boundary or interface at 0 K isn't a real one, which is more disordered and has many routes.", "lab_check": "This sort missed its lab check, of activation energies along wires' interfaces. Differences between liners or caps were off by 0.39 eV, or 128% of their measured size. Real liners and caps are often amorphous, and ours are crystals.", "clean_interface": {"method": "r²SCAN", "surface_cells_of_wire_and_partner": [13, 9], "angle_between_their_shortest_lattice_vectors_deg": 13.9, "wire_strain_percent": 0, "partner_principal_strains_percent": [-1.2, -1.2], "wire_thickness_A": 14.7, "partner_thickness_A": 9.8, "wire_atoms_in_a_full_layer": 13, "wire_atoms_added_at_the_interface": 0, "wires_outer_layers": [{"atoms": 13, "spacing_from_the_partners_first_layer_A": 2.23}], "pairs_across_the_interface": {"Cu-N": {"shortest_A": 3.5}, "Cu-Ta": {"shortest_A": 2.48, "within_3.62_A": {"pairs_per_nm2": 51.4, "mean_A": 2.85}}}, "work_of_separation_J_m2": 3.96, "work_of_parting_one_layer_within_the_wire_J_m2": 2.92, "found_by": "learned potentials' searches over translations and the number of the wire's atoms, with the lowest forms relaxed in r²SCAN. The orientation and termination were chosen, and the interface was kept sharp."}, "doubts": ["This cell has three times the area of our usual one for this interface, in which a defect can join its own image, so other movers' values in that one aren't strictly comparable."], "in_the_perfect_crystal": [{"defect": "Sn on a site", "searched": {"PET-MAD": {"starts": 5, "forms": 1}, "r²SCAN": {"forms": 1}}, "forms": [{"form": "A", "Sn": {"neighbours_A": {"Cu": [2.61, 2.61, 2.61, 2.61, 2.62, 2.62, 2.62, 2.62, 2.62, 2.62, 2.62, 2.62]}, "next_atom_beyond_those_A": 3.59, "Voronoi_volume_A3": 12.7, "from_the_nearest_Cu_site_A": 0.0, "Bader_charge_e": 0.35}, "over_the_lowest_form_eV": {"r²SCAN": 0.0}}], "lowest_form_over_the_lowest_state_of_Sn_here_eV": {"r²SCAN": 0.0, "PBEsol": 0.0, "RPBE": 0.0}}, {"defect": "Sn in place of Cu, with one Cu vacancy", "searched": {"PET-MAD": {"starts": 20, "forms": 6, "paths": 10}, "r²SCAN": {"forms": 2, "paths": 2, "further_tops_looked_at": 1}}, "forms": [{"form": "A", "Sn": {"neighbours_A": {"Cu": [2.56, 2.56, 2.56, 2.56, 2.61, 2.61, 2.68, 2.68, 2.68, 2.68, 2.74]}, "next_atom_beyond_those_A": 3.41, "Voronoi_volume_A3": 14.0, "from_the_nearest_Cu_site_A": 0.2, "Bader_charge_e": 0.36}, "emptiest_Cu_site_before_it_was_emptied": {"neighbours_A": {"Cu": [2.53, 2.53, 2.53, 2.53, 2.53, 2.53, 2.53, 2.53, 2.53, 2.53, 2.53, 2.53]}, "next_atom_beyond_those_A": 3.58, "Voronoi_volume_A3": 11.4}, "nearest_atom_to_that_site_now_A": 2.33, "Sn_to_that_A": 2.33, "over_the_lowest_form_eV": {"r²SCAN": 0.0}}, {"form": "B", "Sn": {"neighbours_A": {"Cu": [2.61, 2.61, 2.61, 2.61, 2.61, 2.62, 2.62, 2.62, 2.63, 2.63, 2.63, 2.63]}, "next_atom_beyond_those_A": 3.57, "Voronoi_volume_A3": 12.7, "from_the_nearest_Cu_site_A": 0.02, "Bader_charge_e": 0.35}, "emptiest_Cu_site_before_it_was_emptied": {"neighbours_A": {"Cu": [2.53, 2.53, 2.53, 2.53, 2.53, 2.53, 2.53, 2.53, 2.53, 2.53, 2.53, 2.53]}, "next_atom_beyond_those_A": 3.58, "Voronoi_volume_A3": 11.4}, "nearest_atom_to_that_site_now_A": 2.43, "Sn_to_that_A": 4.36, "over_the_lowest_form_eV": {"r²SCAN": 0.33}}], "lowest_form_over_the_lowest_state_of_Sn_here_eV": {"r²SCAN": 0.82, "PBEsol": 0.91, "RPBE": 0.72}, "main_hops": [{"hop": 1, "between_forms": ["A", "A"], "atoms_that_move_A": [["Sn", 2.13]], "Sn_at_the_top": {"neighbours_A": {"Cu": [2.45, 2.45, 2.45, 2.45, 2.79, 2.79, 2.79, 2.79]}, "next_atom_beyond_those_A": 3.32, "Voronoi_volume_A3": 15.6, "Bader_charge_e": 0.43}, "top_over_its_two_ends_eV": {"r²SCAN": [0.51, 0.51]}, "top_over_the_lowest_form_eV": {"r²SCAN": 0.51}}, {"hop": 2, "between_forms": ["A", "B"], "atoms_that_move_A": [["Cu", 2.42]], "Cu_at_the_top": {"neighbours_A": {"Cu": [2.33, 2.34, 2.35, 2.35]}, "next_atom_beyond_those_A": 2.73, "Voronoi_volume_A3": 14.5, "Bader_charge_e": 0.07}, "top_over_its_two_ends_eV": {"r²SCAN": [0.86, 0.52]}, "top_over_the_lowest_form_eV": {"r²SCAN": 0.86}}], "lowest_route_in_any_direction": {"hops_in_a_repeat": 7, "repeat_A": 2.53, "highest_hop": 2, "migration_barrier_eV": {"r²SCAN": 0.86, "PBEsol": 0.86, "RPBE": 0.73}}}, {"defect": "Sn as an interstitial, or on a site beside an interstitial Cu atom", "not_calculated": "The learned potential put this defect's forms, and any routes that it found, over 1 eV above another's."}], "at_the_interface": [{"defect": "Sn on a site", "searched": {"PET-MAD": {"starts": 26, "forms": 10}, "r²SCAN": {"forms": 4}}, "forms": [{"form": "A", "Sn": {"height_A": -3.12, "neighbours_A": {"Cu": [2.62, 2.62, 2.62, 2.64, 2.65, 2.65, 2.65, 2.65, 2.65, 2.65, 2.66, 2.66]}, "next_atom_beyond_those_A": 3.52, "Voronoi_volume_A3": 13.1, "from_the_nearest_Cu_site_A": 0.02, "Bader_charge_e": 0.31}, "over_the_lowest_form_eV": {"r²SCAN": 0.0}}], "lowest_form_over_the_lowest_state_of_Sn_here_eV": {"r²SCAN": 0.0, "PBEsol": 0.0, "RPBE": 0.0}}, {"defect": "Sn in place of Cu, with one Cu vacancy", "searched": {"PET-MAD": {"starts": 270, "forms": 208, "paths": 350}, "r²SCAN": {"forms": 24, "paths": 17, "further_tops_looked_at": 8}}, "forms": [{"form": "A", "Sn": {"height_A": -1.22, "neighbours_A": {"Cu": [2.49, 2.53, 2.53, 2.57, 2.66, 2.78, 2.83, 3.02], "Ta": [2.77, 2.95, 3.09]}, "next_atom_beyond_those_A": 3.26, "Voronoi_volume_A3": 15.2, "from_the_nearest_Cu_site_A": 0.3, "Bader_charge_e": -0.03}, "emptiest_Cu_site_before_it_was_emptied": {"height_A": -1.46, "neighbours_A": {"Cu": [2.38, 2.38, 2.38, 2.46, 2.46, 2.46, 2.48, 2.48, 2.48], "Ta": [2.48]}, "next_atom_beyond_those_A": 3.43, "Voronoi_volume_A3": 11.2}, "nearest_atom_to_that_site_now_A": 2.18, "Sn_to_that_A": 2.18, "over_the_lowest_form_eV": {"r²SCAN": 0.0}}, {"form": "B", "Sn": {"height_A": -3.12, "neighbours_A": {"Cu": [2.62, 2.63, 2.63, 2.63, 2.64, 2.64, 2.65, 2.65, 2.65, 2.65, 2.66, 2.66]}, "next_atom_beyond_those_A": 3.5, "Voronoi_volume_A3": 13.0, "from_the_nearest_Cu_site_A": 0.02, "Bader_charge_e": 0.3}, "emptiest_Cu_site_before_it_was_emptied": {"height_A": -1.46, "neighbours_A": {"Cu": [2.38, 2.38, 2.38, 2.46, 2.46, 2.46, 2.48, 2.48, 2.48], "Ta": [2.48]}, "next_atom_beyond_those_A": 3.43, "Voronoi_volume_A3": 11.2}, "nearest_atom_to_that_site_now_A": 2.22, "Sn_to_that_A": 5.52, "over_the_lowest_form_eV": {"r²SCAN": 0.03}}, {"form": "C", "Sn": {"height_A": -3.05, "neighbours_A": {"Cu": [2.53, 2.54, 2.56, 2.62, 2.63, 2.64, 2.66, 2.66, 2.68, 2.7, 2.72, 3.07]}, "next_atom_beyond_those_A": 3.59, "Voronoi_volume_A3": 13.7, "from_the_nearest_Cu_site_A": 0.32, "Bader_charge_e": 0.34}, "emptiest_Cu_site_before_it_was_emptied": {"height_A": -1.46, "neighbours_A": {"Cu": [2.38, 2.38, 2.38, 2.46, 2.46, 2.46, 2.48, 2.48, 2.48], "Ta": [2.48]}, "next_atom_beyond_those_A": 3.43, "Voronoi_volume_A3": 11.2}, "nearest_atom_to_that_site_now_A": 2.07, "Sn_to_that_A": 2.07, "over_the_lowest_form_eV": {"r²SCAN": 0.06}}, {"form": "D", "Sn": {"height_A": -1.16, "neighbours_A": {"Cu": [2.52, 2.57, 2.58, 2.67, 2.68, 2.71, 2.73, 2.78], "Ta": [2.68, 3.08, 3.16]}, "next_atom_beyond_those_A": 3.5, "Voronoi_volume_A3": 15.6, "from_the_nearest_Cu_site_A": 0.43, "Bader_charge_e": 0.07}, "emptiest_Cu_site_before_it_was_emptied": {"height_A": -1.13, "neighbours_A": {"Cu": [2.42, 2.44, 2.46, 2.48, 2.49, 2.52, 2.52, 2.74, 3.0], "Ta": [2.58, 2.9]}, "next_atom_beyond_those_A": 3.21, "Voronoi_volume_A3": 12.6}, "nearest_atom_to_that_site_now_A": 2.02, "Sn_to_that_A": 2.02, "over_the_lowest_form_eV": {"r²SCAN": 0.64}}, {"form": "E", "Sn": {"height_A": -1.32, "neighbours_A": {"Cu": [2.46, 2.56, 2.6, 2.63, 2.63, 2.63, 2.74, 3.06], "Ta": [2.94, 3.02, 3.09]}, "next_atom_beyond_those_A": 3.3, "Voronoi_volume_A3": 15.7, "from_the_nearest_Cu_site_A": 0.34, "Bader_charge_e": 0.11}, "emptiest_Cu_site_before_it_was_emptied": {"height_A": -3.15, "neighbours_A": {"Cu": [2.44, 2.5, 2.51, 2.51, 2.53, 2.54, 2.57, 2.58, 2.58, 2.6, 2.6, 2.67]}, "next_atom_beyond_those_A": 3.21, "Voronoi_volume_A3": 11.7}, "nearest_atom_to_that_site_now_A": 2.18, "Sn_to_that_A": 2.18, "over_the_lowest_form_eV": {"r²SCAN": 0.68}}, {"form": "F", "Sn": {"height_A": -2.94, "neighbours_A": {"Cu": [2.56, 2.56, 2.6, 2.6, 2.63, 2.66, 2.67, 2.68, 2.71, 2.81, 2.82, 3.12]}, "next_atom_beyond_those_A": 3.54, "Voronoi_volume_A3": 14.3, "from_the_nearest_Cu_site_A": 0.25, "Bader_charge_e": 0.34}, "emptiest_Cu_site_before_it_was_emptied": {"height_A": -1.04, "neighbours_A": {"Cu": [2.39, 2.44, 2.51, 2.52, 2.55, 2.55, 2.57, 2.67, 3.0], "Ta": [2.64, 2.76, 2.98]}, "next_atom_beyond_those_A": 3.5, "Voronoi_volume_A3": 12.6}, "nearest_atom_to_that_site_now_A": 2.16, "Sn_to_that_A": 2.27, "over_the_lowest_form_eV": {"r²SCAN": 1.03}}, {"form": "G", "Sn": {"height_A": -1.18, "neighbours_A": {"Cu": [2.49, 2.54, 2.56, 2.57, 2.57, 2.61, 2.71, 2.74], "Ta": [2.72, 2.95]}, "next_atom_beyond_those_A": 3.3, "Voronoi_volume_A3": 14.1, "from_the_nearest_Cu_site_A": 0.09, "Bader_charge_e": 0.02}, "emptiest_Cu_site_before_it_was_emptied": {"height_A": -1.07, "neighbours_A": {"Cu": [2.39, 2.42, 2.49, 2.52, 2.54, 2.54, 2.57, 2.65, 3.0], "Ta": [2.66, 2.8, 3.01]}, "next_atom_beyond_those_A": 3.43, "Voronoi_volume_A3": 12.5}, "nearest_atom_to_that_site_now_A": 2.12, "Sn_to_that_A": 3.03, "over_the_lowest_form_eV": {"r²SCAN": 1.29}}], "lowest_form_over_the_lowest_state_of_Sn_here_eV": {"r²SCAN": 0.18, "PBEsol": 0.29}, "main_hops": [{"hop": 1, "between_forms": ["A", "one that isn't listed"], "atoms_that_move_A": [["Cu", 3.0]], "Cu_at_the_top": {"height_A": -1.18, "neighbours_A": {"Cu": [2.3, 2.33, 2.64, 2.8], "Ta": [2.49], "Sn": [2.52]}, "next_atom_beyond_those_A": 2.9, "Voronoi_volume_A3": 15.2, "Bader_charge_e": -0.22}, "top_over_the_lowest_form_eV": {"r²SCAN": 1.28}}, {"hop": 2, "between_forms": ["E", "F"], "atoms_that_move_A": [["Sn", 1.94]], "Sn_at_the_top": {"height_A": -2.22, "neighbours_A": {"Cu": [2.43, 2.48, 2.53, 2.56, 2.71, 2.89, 2.9, 2.98]}, "next_atom_beyond_those_A": 3.1, "Voronoi_volume_A3": 16.2, "Bader_charge_e": 0.42}, "top_over_its_two_ends_eV": {"r²SCAN": [0.6, 0.26]}, "top_over_the_lowest_form_eV": {"r²SCAN": 1.28}}, {"hop": 3, "between_forms": ["one that isn't listed", "one that isn't listed"], "atoms_that_move_A": [["Cu", 2.42], ["Cu", 2.22]], "Cu_at_the_top": {"height_A": -0.8, "neighbours_A": {"Cu": [2.37, 2.51, 2.91], "Sn": [2.47], "Ta": [2.56, 2.61, 2.79]}, "next_atom_beyond_those_A": 3.06, "Voronoi_volume_A3": 15.6, "Bader_charge_e": -0.44}, "top_over_the_lowest_form_eV": {"r²SCAN": 1.32}}, {"hop": 4, "between_forms": ["G", "one that isn't listed"], "atoms_that_move_A": [["Cu", 1.92]], "Cu_at_the_top": {"height_A": -1.03, "neighbours_A": {"Cu": [2.48, 2.48, 2.49, 2.64, 2.98, 3.04], "Sn": [2.56], "Ta": [2.61, 2.85, 3.06]}, "next_atom_beyond_those_A": 3.24, "Voronoi_volume_A3": 15.6, "Bader_charge_e": -0.23}, "top_over_the_lowest_form_eV": {"r²SCAN": 1.33}}, {"hop": 5, "between_forms": ["G", "D"], "atoms_that_move_A": [["Cu", 2.14]], "Cu_at_the_top": {"height_A": -1.0, "neighbours_A": {"Cu": [2.33, 2.44, 2.81, 2.87, 2.94], "Sn": [2.51], "Ta": [2.66, 2.72]}, "next_atom_beyond_those_A": 2.99, "Voronoi_volume_A3": 15.6, "Bader_charge_e": -0.25}, "top_over_its_two_ends_eV": {"r²SCAN": [0.06, 0.71]}, "top_over_the_lowest_form_eV": {"r²SCAN": 1.35}}], "lowest_route_along_[-101]": {"hops_in_a_repeat": 22, "repeat_A": {"[-101]": 2.53, "[1-21]": 8.76}, "highest_hop": 5, "migration_barrier_eV": {"r²SCAN": 1.35, "PBEsol": 1.36, "RPBE": 1.1}}, "lowest_route_along_[1-21]": {"hops_in_a_repeat": 22, "repeat_A": {"[-101]": 2.53, "[1-21]": 8.76}, "highest_hop": 5, "migration_barrier_eV": {"r²SCAN": 1.35, "PBEsol": 1.36, "RPBE": 1.1}}}, {"defect": "Sn as an interstitial, or on a site beside an interstitial Cu atom", "not_calculated": "The learned potential put this defect's forms, and any routes that it found, over 1 eV above another's."}], "result": {"in the perfect crystal": {"carried_in_r²SCAN_by": "Sn in place of Cu, with one Cu vacancy", "activation_energy_eV": {"r²SCAN": 1.68, "PBEsol": 1.78, "RPBE": 1.46}}, "along [-101]": {"carried_in_r²SCAN_by": "Sn in place of Cu, with one Cu vacancy", "activation_energy_eV": {"r²SCAN": 1.54, "PBEsol": 1.65, "RPBE": 1.4}}, "along [1-21]": {"carried_in_r²SCAN_by": "Sn in place of Cu, with one Cu vacancy", "activation_energy_eV": {"r²SCAN": 1.54, "PBEsol": 1.65, "RPBE": 1.4}}, "segregation_energy_eV_negative_if_bound": {"r²SCAN": -0.29}, "easiest_top_over_the_lowest_state_in_the_perfect_crystal_eV": {"r²SCAN": 1.25, "PBEsol": 1.35, "RPBE": 1.06}, "easiest_direction_less_the_perfect_crystal_eV": {"r²SCAN": -0.14, "PBEsol": -0.12, "RPBE": -0.05}, "with_the_segregation_energy_counted": {"about": "That difference plus the segregation energy is the change in the activation energy of the flux of Sn, while it's dilute and in equilibrium with the perfect crystal. A strongly bound one soon fills its sites, and then gains less.", "easiest_direction_less_the_perfect_crystal_eV": {"r²SCAN": -0.43, "PBEsol": -0.43, "RPBE": -0.39}, "agreement": "The methods agree on the sign. In r²SCAN, PBEsol and RPBE that flux has a lower activation energy along the interface. They span 0.04 eV, or 9% of the largest."}, "log10_rates": {"about": "The common logarithm of (kT/h) exp(−E/kT), per second, with that activation energy as E. The prefactor is assumed, and entropies and correlation are left out, so it may be off by a few powers of ten.", "at_100_C": {"easiest direction": {"r²SCAN": -7.9, "PBEsol": -9.4, "RPBE": -6.0, "spread": 3.4}, "perfect crystal": {"r²SCAN": -9.8, "PBEsol": -11.2, "RPBE": -6.8, "spread": 4.4}}, "at_400_C": {"easiest direction": {"r²SCAN": 1.6, "PBEsol": 0.8, "RPBE": 2.7, "spread": 1.9}, "perfect crystal": {"r²SCAN": 0.6, "PBEsol": -0.2, "RPBE": 2.2, "spread": 2.4}}}}, "structures": {"of": "Sn in place of Cu, with one Cu vacancy, at the interface, relaxed in r²SCAN", "cell_A": [[11.3773, 10.9478, 0.0], [-15.1698, 4.3791, 0.0], [0.0, 0.0, 24.4581]], "interface_at_z_A": 12.23, "symbols": "N N N N N N N N N Ta Ta Ta Ta Ta Ta Ta Ta Ta N N N N N N N N N Ta Ta Ta Ta Ta Ta Ta Ta Ta N N N N N N N N N Ta Ta Ta Ta Ta Ta Ta Ta Ta Cu Cu Cu Cu Cu Cu Cu Cu Cu Cu Cu Cu Cu Cu Cu Cu Cu Cu Cu Cu Cu Cu Cu Cu Cu Cu Cu Cu Cu Cu Cu Cu Cu Cu Cu Cu Cu Cu Cu Ta Ta Ta Ta Ta Ta Ta Ta Ta N N N N N N N N N Ta Ta Ta Ta Ta Ta Ta Ta Ta Ta Ta Ta Ta Ta Ta Ta Ta Ta Ta Ta Ta Ta Ta Ta Ta Ta Ta N N N N N N N N N Ta Ta Ta Ta Ta Ta Ta Ta Ta Ta Ta Ta Ta Ta Ta Ta Ta Ta Ta Ta Ta Ta Ta Ta Ta Ta Ta N N N N N N N N N Ta Ta Ta Ta Ta Ta Ta Ta Ta Ta Ta Ta Ta Ta Ta Ta Ta Ta Cu Cu Cu Cu Cu Cu Cu Cu Cu Cu Cu Cu Cu Cu Cu Cu Cu Cu Cu Cu Cu Cu Cu Cu Cu Cu Cu Cu Cu Cu Cu Cu Cu Cu Cu Cu Cu Cu Cu Cu Cu Cu Cu Cu Cu Cu Cu Cu Cu Cu Cu Cu Cu Cu Cu Cu Cu Cu Cu Cu Cu Cu Cu Cu Cu Cu Cu Cu Cu Cu Cu Cu Cu Cu Cu Cu Cu Cu Cu Cu Cu Cu Cu Cu Cu Cu Cu Cu Cu Cu Cu Cu Cu Cu Cu Cu Cu Cu Cu Cu Cu Cu Cu Cu Cu Cu Cu Cu Cu Cu Cu Cu Cu Cu Cu Cu Cu Cu Cu Cu Cu Cu Cu Cu Cu Cu Cu Cu Cu Cu Cu Cu Cu Cu Cu Cu Cu Cu Cu Cu Cu Cu Cu Cu Cu Cu Cu Cu Cu Cu Cu Cu Cu Cu Cu Cu Cu Cu Cu Cu Cu Cu Cu Cu Cu Cu Cu Cu Cu Cu Cu Cu Cu Cu Cu Cu Cu Cu Cu Cu Cu Cu Cu Cu Cu Cu Cu Cu Cu Cu Cu Cu Cu Cu Cu Cu Cu Cu Cu Cu Cu Cu Cu Cu Cu Cu Cu Cu Cu Cu Cu Cu Cu Cu Cu Cu Cu Cu Cu Cu Cu Cu Cu Cu Cu Cu Cu Cu Cu Cu Cu Cu Sn", "lowest_form_A": [[1.26, 7.54, 19.55], [5.49, 3.16, 19.59], [-1.69, 6.8, 19.56], [3.37, 5.35, 19.55], [2.53, 2.43, 19.56], [-4.65, 6.08, 19.56], [0.41, 4.61, 19.55], [-0.44, 1.72, 19.59], [-2.54, 3.87, 19.59], [0.0, 6.32, 20.85], [4.21, 1.93, 20.85], [-2.97, 5.6, 20.85], [2.1, 4.14, 20.85], [1.27, 1.22, 20.85], [2.94, 7.04, 20.85], [-0.84, 3.46, 20.9], [7.21, 2.64, 20.9], [5.0, 4.84, 20.9], [-5.07, 14.11, 19.55], [-0.83, 9.73, 19.59], [-8.01, 13.37, 19.56], [-2.95, 11.92, 19.55], [-3.79, 9.0, 19.56], [-10.97, 12.65, 19.56], [-5.91, 11.18, 19.55], [-6.76, 8.29, 19.59], [-8.87, 10.44, 19.59], [-6.32, 12.89, 20.85], [-2.11, 8.5, 20.85], [-9.29, 12.17, 20.85], [-4.23, 10.71, 20.85], [-5.05, 7.79, 20.85], [-3.38, 13.61, 20.85], [-7.16, 10.03, 20.9], [0.88, 9.21, 20.9], [-1.32, 11.41, 20.9], [3.78, 16.3, 19.55], [8.02, 11.92, 19.59], [0.84, 15.56, 19.56], [5.9, 14.11, 19.55], [5.06, 11.19, 19.56], [-2.12, 14.84, 19.56], [2.94, 13.37, 19.55], [2.09, 10.48, 19.59], [-0.02, 12.63, 19.59], [2.53, 15.08, 20.85], [6.74, 10.69, 20.85], [-0.44, 14.36, 20.85], [4.62, 12.9, 20.85], [3.8, 9.98, 20.85], [5.47, 15.8, 20.85], [1.68, 12.22, 20.9], [9.73, 11.4, 20.9], [7.53, 13.6, 20.9], [5.65, 5.27, 23.28], [-4.49, 5.15, 23.07], [0.28, 0.52, 23.12], [-0.79, 2.68, 23.28], [-1.87, 5.09, 23.12], [-3.38, 7.3, 23.03], [1.64, 2.77, 23.07], [0.53, 4.94, 23.03], [-0.96, 7.4, 23.07], [4.1, 3.13, 23.12], [3.03, 5.29, 23.03], [1.48, 7.28, 23.03], [6.5, 2.99, 23.28], [-0.67, 11.84, 23.28], [-10.81, 11.72, 23.07], [-6.04, 7.09, 23.12], [-7.12, 9.25, 23.28], [-8.19, 11.66, 23.12], [-9.7, 13.86, 23.03], [-4.68, 9.33, 23.07], [-5.79, 11.51, 23.03], [-7.28, 13.97, 23.07], [-2.22, 9.7, 23.12], [-3.29, 11.86, 23.03], [-4.84, 13.85, 23.03], [0.18, 9.56, 23.28], [8.18, 14.03, 23.28], [-1.96, 13.91, 23.07], [2.81, 9.28, 23.12], [1.73, 11.44, 23.28], [0.66, 13.85, 23.12], [-0.85, 16.05, 23.03], [4.17, 11.52, 23.07], [3.06, 13.7, 23.03], [1.57, 16.16, 23.07], [6.62, 11.89, 23.12], [5.56, 14.05, 23.03], [4.01, 16.04, 23.03], [9.03, 11.75, 23.28], [5.93, 1.48, 13.36], [3.76, 3.67, 13.35], [-3.41, 7.3, 13.18], [1.68, 5.84, 13.4], [0.81, 2.93, 13.35], [2.51, 8.72, 13.34], [-1.24, 5.11, 13.37], [6.75, 4.37, 13.38], [4.64, 6.53, 13.36], [1.27, 7.54, 14.69], [5.46, 3.16, 14.65], [-1.72, 6.82, 14.62], [3.37, 5.35, 14.68], [2.52, 2.41, 14.63], [-4.61, 6.09, 14.62], [0.43, 4.61, 14.69], [-0.42, 1.68, 14.65], [-2.53, 3.91, 14.65], [-0.01, 6.32, 15.94], [4.21, 1.94, 15.91], [-2.95, 5.6, 15.92], [2.11, 4.13, 15.94], [1.27, 1.21, 15.91], [2.96, 7.06, 15.94], [-0.84, 3.4, 15.94], [7.16, 2.67, 15.94], [5.06, 4.86, 15.93], [5.89, 1.46, 18.29], [3.79, 3.64, 18.29], [-3.38, 7.3, 18.28], [1.68, 5.84, 18.28], [0.83, 2.91, 18.29], [8.84, 2.19, 18.29], [-1.27, 5.1, 18.29], [6.74, 4.38, 18.31], [4.64, 6.56, 18.29], [-0.4, 8.05, 13.37], [-2.56, 10.23, 13.36], [-9.69, 13.86, 13.25], [-4.63, 12.4, 13.4], [-5.5, 9.49, 13.34], [-3.8, 15.29, 13.34], [-7.54, 11.68, 13.34], [0.41, 10.94, 13.38], [-1.68, 13.1, 13.36], [-5.06, 14.11, 14.68], [-0.86, 9.73, 14.66], [-8.02, 13.38, 14.62], [-2.94, 11.92, 14.68], [-3.79, 8.96, 14.62], [-10.94, 12.65, 14.62], [-5.9, 11.18, 14.68], [-6.73, 8.26, 14.65], [-8.83, 10.47, 14.65], [-6.32, 12.89, 15.93], [-2.11, 8.51, 15.92], [-9.27, 12.16, 15.91], [-4.21, 10.69, 15.94], [-5.05, 7.78, 15.91], [-3.37, 13.62, 15.94], [-7.16, 9.97, 15.94], [0.84, 9.24, 15.94], [-1.26, 11.43, 15.94], [-0.43, 8.03, 18.29], [-2.53, 10.21, 18.29], [-9.7, 13.86, 18.28], [-4.64, 12.4, 18.28], [-5.49, 9.48, 18.29], [2.52, 8.76, 18.29], [-7.6, 11.67, 18.29], [0.42, 10.94, 18.31], [-1.68, 13.14, 18.29], [8.46, 10.23, 13.36], [6.29, 12.43, 13.34], [-0.85, 16.06, 13.26], [4.21, 14.6, 13.4], [3.34, 11.68, 13.35], [5.06, 17.48, 13.35], [1.3, 13.87, 13.34], [9.27, 13.15, 13.38], [7.16, 15.29, 13.34], [3.79, 16.3, 14.68], [7.99, 11.92, 14.64], [0.83, 15.58, 14.62], [5.9, 14.1, 14.68], [5.06, 11.17, 14.62], [-2.09, 14.84, 14.63], [2.95, 13.37, 14.68], [2.11, 10.44, 14.65], [0.01, 12.66, 14.65], [2.52, 15.08, 15.93], [6.74, 10.7, 15.91], [-0.42, 14.35, 15.91], [4.64, 12.88, 15.94], [3.8, 9.97, 15.91], [5.48, 15.81, 15.94], [1.68, 12.16, 15.94], [9.69, 11.43, 15.93], [7.59, 13.62, 15.94], [8.42, 10.22, 18.29], [6.32, 12.4, 18.29], [-0.85, 16.05, 18.28], [4.21, 14.59, 18.28], [3.36, 11.67, 18.29], [11.37, 10.95, 18.29], [1.25, 13.86, 18.29], [9.26, 13.13, 18.31], [7.16, 15.32, 18.29], [6.74, 4.37, 0.89], [-3.35, 4.44, 0.82], [-4.64, 6.58, 0.73], [0.47, 2.13, 0.8], [-0.8, 4.32, 0.76], [-2.12, 6.55, 0.72], [2.96, 2.18, 0.72], [1.74, 4.36, 0.68], [0.38, 6.52, 0.68], [5.42, 2.17, 0.81], [4.24, 4.43, 0.76], [2.94, 6.62, 0.68], [7.95, 2.17, 0.76], [-0.82, 1.44, 2.84], [-2.1, 3.66, 2.85], [-3.37, 5.85, 2.84], [1.71, 1.45, 2.83], [0.45, 3.64, 2.8], [-0.84, 5.83, 2.79], [4.21, 1.44, 2.83], [2.96, 3.64, 2.8], [1.7, 5.83, 2.76], [0.42, 8.0, 2.81], [5.47, 3.63, 2.85], [4.21, 5.84, 2.82], [2.96, 8.02, 2.79], [-2.09, 5.11, 4.89], [-3.36, 7.29, 4.9], [1.7, 2.92, 4.88], [0.45, 5.1, 4.86], [-0.82, 7.29, 4.87], [4.23, 2.91, 4.88], [2.96, 5.1, 4.89], [1.71, 7.29, 4.86], [6.77, 2.9, 4.89], [5.49, 5.09, 4.89], [-4.62, 5.1, 4.92], [0.44, 0.71, 4.87], [-0.82, 2.91, 4.87], [-0.8, 4.33, 6.91], [-2.08, 6.56, 6.92], [2.98, 2.2, 6.92], [1.71, 4.37, 6.98], [0.46, 6.56, 6.92], [5.52, 2.19, 6.93], [4.25, 4.38, 6.96], [2.98, 6.56, 6.98], [8.02, 2.17, 6.97], [6.77, 4.36, 6.95], [-3.33, 4.38, 6.99], [-4.61, 6.56, 7.0], [0.43, 2.17, 6.92], [0.51, 3.57, 9.06], [-0.78, 5.69, 8.88], [4.29, 1.43, 8.9], [3.07, 3.67, 9.03], [1.72, 5.83, 9.08], [0.4, 8.02, 9.01], [5.53, 3.63, 9.03], [4.24, 5.88, 9.09], [2.9, 8.09, 9.02], [-0.82, 1.46, 9.02], [-2.08, 3.59, 9.02], [-3.33, 5.87, 9.06], [1.72, 1.47, 8.9], [2.08, 2.96, 11.13], [0.52, 4.9, 11.19], [4.5, 2.63, 11.1], [3.02, 5.22, 11.2], [1.5, 7.28, 11.18], [6.89, 2.91, 11.17], [5.39, 4.95, 11.18], [-4.82, 5.59, 11.17], [0.57, 1.05, 11.08], [-0.89, 2.97, 11.15], [-2.59, 4.74, 11.18], [0.42, 10.94, 0.88], [-9.67, 11.01, 0.81], [-10.96, 13.15, 0.72], [-5.86, 8.7, 0.81], [-7.12, 10.89, 0.76], [-8.44, 13.13, 0.72], [-3.36, 8.74, 0.72], [-4.58, 10.93, 0.68], [-5.94, 13.09, 0.68], [-0.91, 8.73, 0.81], [-2.09, 11.0, 0.76], [-3.39, 13.18, 0.68], [1.62, 8.74, 0.76], [-7.14, 8.01, 2.86], [-8.42, 10.22, 2.86], [-9.69, 12.42, 2.83], [-4.62, 8.02, 2.84], [-5.88, 10.22, 2.82], [-7.16, 12.4, 2.8], [-2.12, 8.01, 2.83], [-3.37, 10.21, 2.8], [-4.63, 12.4, 2.77], [-5.9, 14.57, 2.81], [-0.86, 10.2, 2.85], [-2.12, 12.41, 2.82], [-3.36, 14.59, 2.79], [-8.41, 11.67, 4.88], [-9.67, 13.86, 4.89], [-4.63, 9.49, 4.9], [-5.88, 11.68, 4.89], [-7.14, 13.86, 4.88], [-2.11, 9.48, 4.89], [-3.37, 11.67, 4.89], [-4.62, 13.85, 4.88], [0.44, 9.47, 4.87], [-0.84, 11.66, 4.88], [-10.94, 11.66, 4.88], [-5.88, 7.28, 4.92], [-7.14, 9.48, 4.9], [-7.13, 10.91, 6.96], [-8.4, 13.11, 6.92], [-3.37, 8.77, 6.94], [-4.62, 10.94, 6.99], [-5.88, 13.12, 6.99], [-0.82, 8.76, 6.92], [-2.09, 10.95, 6.95], [-3.36, 13.12, 6.98], [1.69, 8.76, 6.94], [0.45, 10.94, 6.93], [-9.67, 10.92, 6.93], [-10.95, 13.14, 6.92], [-5.88, 8.74, 6.98], [-5.82, 10.14, 9.11], [-7.16, 12.27, 9.03], [-2.11, 8.07, 8.9], [-3.28, 10.26, 9.04], [-4.62, 12.39, 9.1], [-5.92, 14.54, 9.09], [-0.78, 10.24, 9.0], [-2.08, 12.46, 9.07], [-3.42, 14.64, 9.02], [-7.15, 8.04, 9.04], [-8.43, 10.17, 9.02], [-9.72, 12.37, 8.9], [-4.58, 8.03, 9.04], [-4.15, 9.43, 11.15], [-5.75, 11.47, 11.21], [-7.23, 13.42, 11.14], [-1.76, 9.36, 11.09], [-3.26, 11.75, 11.21], [-4.74, 13.82, 11.19], [0.66, 9.52, 11.16], [-0.86, 11.61, 11.16], [-11.24, 11.96, 11.13], [-5.84, 7.74, 11.13], [-7.29, 9.65, 11.17], [-8.84, 11.56, 11.11], [-9.67, 13.83, 10.77], [9.27, 13.13, 0.88], [-0.82, 13.19, 0.81], [-2.11, 15.33, 0.72], [2.99, 10.89, 0.81], [1.73, 13.08, 0.76], [0.41, 15.31, 0.72], [5.49, 10.94, 0.72], [4.27, 13.12, 0.68], [2.91, 15.28, 0.68], [7.94, 10.93, 0.81], [6.76, 13.2, 0.77], [5.46, 15.38, 0.69], [10.47, 10.93, 0.76], [1.71, 10.2, 2.84], [0.43, 12.41, 2.85], [-0.84, 14.6, 2.83], [4.24, 10.21, 2.83], [2.98, 12.41, 2.82], [1.69, 14.58, 2.8], [6.74, 10.2, 2.83], [5.49, 12.4, 2.8], [4.22, 14.59, 2.78], [2.96, 16.76, 2.82], [8.0, 12.4, 2.86], [6.74, 14.61, 2.84], [5.49, 16.78, 2.82], [0.44, 13.86, 4.88], [-0.83, 16.05, 4.88], [4.23, 11.68, 4.88], [2.97, 13.86, 4.89], [1.71, 16.04, 4.88], [6.76, 11.68, 4.89], [5.49, 13.86, 4.9], [4.24, 16.04, 4.9], [9.29, 11.67, 4.88], [8.02, 13.87, 4.91], [-2.1, 13.84, 4.88], [2.97, 9.48, 4.88], [1.7, 11.67, 4.88], [1.72, 13.11, 6.96], [0.46, 15.3, 6.91], [5.52, 10.97, 6.92], [4.25, 13.13, 7.0], [2.98, 15.31, 6.99], [8.04, 10.95, 6.93], [6.79, 13.17, 6.98], [5.51, 15.32, 7.01], [10.54, 10.93, 6.96], [9.3, 13.12, 6.94], [-0.82, 13.1, 6.93], [-2.1, 15.3, 6.91], [2.96, 10.95, 6.93], [3.03, 12.37, 9.09], [1.7, 14.5, 9.02], [6.81, 10.17, 8.9], [5.62, 12.46, 9.05], [4.25, 14.59, 9.1], [2.94, 16.75, 9.08], [8.07, 12.36, 9.02], [6.82, 14.69, 9.14], [5.45, 16.84, 9.06], [1.71, 10.25, 9.02], [0.44, 12.38, 9.02], [-0.85, 14.56, 8.89], [4.25, 10.27, 8.9], [4.64, 11.78, 11.14], [3.06, 13.74, 11.2], [1.63, 15.71, 11.11], [7.06, 11.29, 11.12], [5.58, 14.07, 11.21], [4.12, 16.09, 11.2], [9.48, 11.62, 11.18], [7.89, 13.54, 11.17], [-2.32, 14.11, 11.11], [3.1, 9.89, 11.1], [1.64, 11.83, 11.17], [0.1, 13.79, 11.08], [-0.8, 16.03, 10.77], [-1.25, 6.88, 11.01]], "top_of_the_easiest_route_A": [[1.26, 7.54, 19.55], [5.49, 3.16, 19.59], [-1.69, 6.8, 19.56], [3.37, 5.35, 19.55], [2.53, 2.43, 19.56], [-4.65, 6.08, 19.56], [0.41, 4.61, 19.55], [-0.44, 1.72, 19.59], [-2.54, 3.87, 19.59], [0.0, 6.32, 20.85], [4.21, 1.93, 20.85], [-2.97, 5.6, 20.85], [2.1, 4.14, 20.85], [1.27, 1.22, 20.85], [2.94, 7.04, 20.85], [-0.84, 3.46, 20.9], [7.21, 2.64, 20.9], [5.0, 4.84, 20.9], [-5.07, 14.11, 19.55], [-0.83, 9.73, 19.59], [-8.01, 13.37, 19.56], [-2.95, 11.92, 19.55], [-3.79, 9.0, 19.56], [-10.97, 12.65, 19.56], [-5.91, 11.18, 19.55], [-6.76, 8.29, 19.59], [-8.87, 10.44, 19.59], [-6.32, 12.89, 20.85], [-2.11, 8.5, 20.85], [-9.29, 12.17, 20.85], [-4.23, 10.71, 20.85], [-5.05, 7.79, 20.85], [-3.38, 13.61, 20.85], [-7.16, 10.03, 20.9], [0.88, 9.21, 20.9], [-1.32, 11.41, 20.9], [3.78, 16.3, 19.55], [8.02, 11.92, 19.59], [0.84, 15.56, 19.56], [5.9, 14.11, 19.55], [5.06, 11.19, 19.56], [-2.12, 14.84, 19.56], [2.94, 13.37, 19.55], [2.09, 10.48, 19.59], [-0.02, 12.63, 19.59], [2.53, 15.08, 20.85], [6.74, 10.69, 20.85], [-0.44, 14.36, 20.85], [4.62, 12.9, 20.85], [3.8, 9.98, 20.85], [5.47, 15.8, 20.85], [1.68, 12.22, 20.9], [9.73, 11.4, 20.9], [7.53, 13.6, 20.9], [5.65, 5.27, 23.28], [-4.49, 5.15, 23.07], [0.28, 0.52, 23.12], [-0.79, 2.68, 23.28], [-1.87, 5.09, 23.12], [-3.38, 7.3, 23.03], [1.64, 2.77, 23.07], [0.53, 4.94, 23.03], [-0.96, 7.4, 23.07], [4.1, 3.13, 23.12], [3.03, 5.29, 23.03], [1.48, 7.28, 23.03], [6.5, 2.99, 23.28], [-0.67, 11.84, 23.28], [-10.81, 11.72, 23.07], [-6.04, 7.09, 23.12], [-7.12, 9.25, 23.28], [-8.19, 11.66, 23.12], [-9.7, 13.86, 23.03], [-4.68, 9.33, 23.07], [-5.79, 11.51, 23.03], [-7.28, 13.97, 23.07], [-2.22, 9.7, 23.12], [-3.29, 11.86, 23.03], [-4.84, 13.85, 23.03], [0.18, 9.56, 23.28], [8.18, 14.03, 23.28], [-1.96, 13.91, 23.07], [2.81, 9.28, 23.12], [1.73, 11.44, 23.28], [0.66, 13.85, 23.12], [-0.85, 16.05, 23.03], [4.17, 11.52, 23.07], [3.06, 13.7, 23.03], [1.57, 16.16, 23.07], [6.62, 11.89, 23.12], [5.56, 14.05, 23.03], [4.01, 16.04, 23.03], [9.03, 11.75, 23.28], [5.94, 1.48, 13.37], [3.78, 3.68, 13.39], [-3.38, 7.33, 13.27], [1.66, 5.82, 13.39], [0.8, 2.94, 13.46], [2.51, 8.72, 13.34], [-1.24, 5.14, 13.4], [6.74, 4.38, 13.38], [4.64, 6.53, 13.35], [1.26, 7.54, 14.68], [5.48, 3.16, 14.67], [-1.7, 6.84, 14.65], [3.36, 5.37, 14.69], [2.54, 2.42, 14.68], [-4.61, 6.08, 14.62], [0.42, 4.65, 14.73], [-0.43, 1.68, 14.69], [-2.52, 3.89, 14.66], [-0.01, 6.34, 15.96], [4.22, 1.94, 15.94], [-2.96, 5.61, 15.92], [2.12, 4.14, 15.96], [1.27, 1.21, 15.94], [2.96, 7.07, 15.94], [-0.85, 3.41, 15.96], [7.17, 2.68, 15.94], [5.07, 4.87, 15.94], [5.9, 1.46, 18.29], [3.8, 3.64, 18.3], [-3.38, 7.3, 18.28], [1.68, 5.84, 18.29], [0.83, 2.91, 18.29], [8.85, 2.19, 18.29], [-1.28, 5.11, 18.29], [6.74, 4.38, 18.31], [4.64, 6.57, 18.29], [-0.4, 8.06, 13.36], [-2.56, 10.27, 13.34], [-9.69, 13.87, 13.25], [-4.64, 12.42, 13.39], [-5.51, 9.51, 13.35], [-3.81, 15.33, 13.33], [-7.55, 11.69, 13.34], [0.42, 10.96, 13.38], [-1.7, 13.14, 13.31], [-5.05, 14.13, 14.67], [-0.86, 9.75, 14.65], [-8.02, 13.39, 14.62], [-2.94, 11.94, 14.67], [-3.79, 9.0, 14.63], [-10.94, 12.65, 14.62], [-5.9, 11.19, 14.68], [-6.73, 8.26, 14.64], [-8.83, 10.47, 14.65], [-6.32, 12.9, 15.93], [-2.11, 8.52, 15.92], [-9.27, 12.17, 15.91], [-4.21, 10.7, 15.93], [-5.05, 7.78, 15.91], [-3.37, 13.63, 15.94], [-7.16, 9.98, 15.93], [0.84, 9.25, 15.93], [-1.26, 11.44, 15.93], [-0.43, 8.04, 18.29], [-2.53, 10.21, 18.29], [-9.7, 13.87, 18.27], [-4.64, 12.41, 18.28], [-5.49, 9.48, 18.28], [2.52, 8.76, 18.29], [-7.6, 11.67, 18.28], [0.42, 10.95, 18.31], [-1.69, 13.14, 18.29], [8.45, 10.24, 13.35], [6.31, 12.43, 13.34], [-0.85, 16.06, 13.27], [4.22, 14.59, 13.39], [3.33, 11.69, 13.35], [5.06, 17.48, 13.34], [1.3, 13.87, 13.34], [9.32, 13.15, 13.31], [7.19, 15.28, 13.34], [3.8, 16.3, 14.68], [8.03, 11.95, 14.62], [0.83, 15.58, 14.63], [5.91, 14.11, 14.67], [5.06, 11.18, 14.62], [-2.1, 14.85, 14.64], [2.95, 13.38, 14.67], [2.11, 10.44, 14.64], [-0.0, 12.67, 14.64], [2.53, 15.08, 15.93], [6.74, 10.7, 15.9], [-0.42, 14.36, 15.92], [4.64, 12.89, 15.93], [3.8, 9.97, 15.91], [5.49, 15.81, 15.93], [1.69, 12.16, 15.93], [9.69, 11.44, 15.94], [7.59, 13.62, 15.93], [8.42, 10.22, 18.28], [6.32, 12.4, 18.28], [-0.85, 16.05, 18.29], [4.21, 14.59, 18.28], [3.36, 11.67, 18.28], [11.37, 10.95, 18.29], [1.25, 13.86, 18.28], [9.26, 13.13, 18.32], [7.16, 15.32, 18.29], [6.74, 4.36, 0.88], [-3.36, 4.42, 0.81], [-4.64, 6.56, 0.72], [0.46, 2.12, 0.8], [-0.81, 4.31, 0.76], [-2.12, 6.54, 0.72], [2.96, 2.17, 0.71], [1.74, 4.35, 0.68], [0.38, 6.51, 0.68], [5.41, 2.16, 0.8], [4.23, 4.42, 0.76], [2.93, 6.6, 0.68], [7.94, 2.16, 0.76], [-0.83, 1.42, 2.84], [-2.11, 3.64, 2.85], [-3.38, 5.82, 2.83], [1.7, 1.43, 2.82], [0.43, 3.63, 2.81], [-0.85, 5.81, 2.8], [4.2, 1.42, 2.82], [2.95, 3.62, 2.79], [1.68, 5.81, 2.77], [0.42, 7.98, 2.81], [5.46, 3.61, 2.84], [4.2, 5.82, 2.81], [2.95, 8.0, 2.8], [-2.1, 5.07, 4.89], [-3.37, 7.26, 4.89], [1.68, 2.89, 4.87], [0.42, 5.08, 4.88], [-0.83, 7.26, 4.88], [4.21, 2.88, 4.87], [2.94, 5.07, 4.87], [1.69, 7.25, 4.89], [6.75, 2.88, 4.88], [5.48, 5.07, 4.87], [-4.64, 5.06, 4.89], [0.42, 0.68, 4.87], [-0.84, 2.89, 4.89], [-0.84, 4.31, 6.96], [-2.09, 6.5, 6.92], [2.94, 2.14, 6.9], [1.68, 4.34, 6.94], [0.42, 6.51, 6.99], [5.5, 2.16, 6.92], [4.25, 4.36, 6.91], [2.94, 6.51, 6.99], [7.99, 2.14, 6.97], [6.77, 4.34, 6.94], [-3.36, 4.3, 6.94], [-4.64, 6.51, 6.93], [0.41, 2.13, 6.93], [0.44, 3.52, 9.02], [-0.86, 5.68, 9.04], [4.28, 1.41, 8.87], [3.07, 3.67, 8.88], [1.66, 5.76, 9.12], [0.38, 7.95, 9.08], [5.54, 3.61, 9.01], [4.24, 5.86, 9.06], [2.88, 8.03, 9.02], [-0.88, 1.35, 8.97], [-2.08, 3.52, 9.08], [-3.38, 5.73, 8.92], [1.66, 1.34, 8.96], [0.28, 4.74, 11.23], [-0.92, 6.84, 11.16], [4.69, 2.54, 11.15], [3.08, 5.32, 11.21], [1.52, 7.24, 11.2], [7.03, 2.9, 11.18], [5.44, 4.91, 11.15], [-4.84, 5.34, 11.11], [0.01, 1.62, 11.22], [-2.41, 4.86, 11.13], [-3.31, 7.21, 10.78], [0.42, 10.93, 0.88], [-9.68, 11.0, 0.81], [-10.96, 13.13, 0.72], [-5.86, 8.69, 0.81], [-7.13, 10.88, 0.76], [-8.44, 13.11, 0.72], [-3.36, 8.73, 0.72], [-4.58, 10.92, 0.68], [-5.94, 13.08, 0.68], [-0.91, 8.72, 0.8], [-2.09, 10.99, 0.76], [-3.39, 13.17, 0.68], [1.62, 8.73, 0.76], [-7.15, 7.99, 2.85], [-8.43, 10.2, 2.85], [-9.7, 12.4, 2.83], [-4.62, 8.0, 2.83], [-5.88, 10.19, 2.81], [-7.16, 12.38, 2.79], [-2.12, 7.98, 2.83], [-3.37, 10.19, 2.79], [-4.64, 12.38, 2.76], [-5.9, 14.55, 2.81], [-0.86, 10.18, 2.84], [-2.12, 12.39, 2.81], [-3.37, 14.57, 2.79], [-8.41, 11.64, 4.88], [-9.69, 13.83, 4.88], [-4.63, 9.45, 4.88], [-5.89, 11.64, 4.88], [-7.15, 13.83, 4.87], [-2.1, 9.45, 4.88], [-3.37, 11.63, 4.88], [-4.63, 13.81, 4.86], [0.43, 9.44, 4.88], [-0.84, 11.63, 4.87], [-10.96, 11.63, 4.88], [-5.9, 7.25, 4.89], [-7.15, 9.46, 4.88], [-7.14, 10.88, 6.96], [-8.4, 13.08, 6.91], [-3.35, 8.73, 6.92], [-4.62, 10.9, 6.98], [-5.89, 13.07, 6.97], [-0.82, 8.72, 6.93], [-2.08, 10.91, 6.95], [-3.37, 13.07, 6.96], [1.68, 8.7, 6.96], [0.43, 10.89, 6.94], [-9.67, 10.89, 6.92], [-10.97, 13.08, 6.92], [-5.89, 8.72, 6.94], [-5.82, 10.14, 9.09], [-7.18, 12.26, 9.03], [-2.05, 7.95, 8.91], [-3.26, 10.21, 9.03], [-4.63, 12.34, 9.09], [-5.96, 14.5, 9.05], [-0.8, 10.15, 9.02], [-2.09, 12.4, 9.08], [-3.45, 14.54, 8.99], [-7.13, 8.02, 9.03], [-8.43, 10.14, 9.02], [-9.72, 12.34, 8.89], [-4.59, 8.02, 8.92], [-4.19, 9.56, 11.15], [-5.8, 11.52, 11.2], [-7.29, 13.47, 11.12], [-1.79, 9.12, 11.12], [-3.27, 11.88, 11.2], [-4.8, 13.87, 11.19], [0.6, 9.44, 11.17], [-0.93, 11.42, 11.16], [-11.21, 11.97, 11.13], [-5.71, 7.66, 11.11], [-7.21, 9.6, 11.17], [-8.8, 11.52, 11.1], [-9.69, 13.81, 10.76], [9.26, 13.12, 0.88], [-0.83, 13.18, 0.81], [-2.11, 15.32, 0.72], [2.99, 10.88, 0.81], [1.72, 13.07, 0.76], [0.41, 15.3, 0.72], [5.48, 10.93, 0.72], [4.26, 13.11, 0.68], [2.91, 15.27, 0.68], [7.94, 10.92, 0.8], [6.76, 13.18, 0.76], [5.46, 15.36, 0.68], [10.47, 10.92, 0.76], [1.7, 10.18, 2.85], [0.42, 12.4, 2.85], [-0.85, 14.58, 2.82], [4.23, 10.19, 2.83], [2.96, 12.39, 2.82], [1.68, 14.57, 2.8], [6.73, 10.18, 2.83], [5.48, 12.38, 2.8], [4.21, 14.57, 2.77], [2.94, 16.74, 2.82], [7.99, 12.37, 2.85], [6.72, 14.58, 2.82], [5.47, 16.76, 2.8], [0.43, 13.83, 4.88], [-0.84, 16.02, 4.88], [4.21, 11.65, 4.88], [2.95, 13.84, 4.89], [1.7, 16.02, 4.88], [6.74, 11.64, 4.88], [5.47, 13.83, 4.88], [4.22, 16.01, 4.89], [9.28, 11.64, 4.87], [8.0, 13.83, 4.88], [-2.11, 13.82, 4.87], [2.95, 9.44, 4.88], [1.69, 11.65, 4.88], [1.7, 13.08, 6.96], [0.43, 15.27, 6.91], [5.49, 10.92, 6.91], [4.21, 13.1, 6.98], [2.95, 15.29, 7.0], [8.02, 10.91, 6.92], [6.75, 13.11, 6.95], [5.48, 15.28, 6.99], [10.52, 10.87, 6.92], [9.27, 13.08, 6.94], [-0.83, 13.06, 6.91], [-2.12, 15.26, 6.91], [2.94, 10.91, 6.92], [2.99, 12.33, 9.07], [1.66, 14.45, 9.04], [6.78, 10.15, 8.89], [5.55, 12.39, 9.02], [4.21, 14.56, 9.09], [2.91, 16.73, 9.1], [8.02, 12.34, 9.01], [6.76, 14.59, 9.07], [5.42, 16.8, 9.03], [1.68, 10.19, 9.02], [0.41, 12.32, 9.02], [-0.88, 14.49, 8.88], [4.21, 10.21, 8.89], [4.58, 11.7, 11.12], [3.07, 13.64, 11.2], [1.69, 15.57, 11.17], [6.94, 11.36, 11.09], [5.56, 13.95, 11.19], [4.12, 16.02, 11.19], [9.27, 11.59, 11.11], [7.92, 13.67, 11.15], [-2.43, 14.42, 11.17], [3.05, 9.84, 11.09], [1.6, 11.76, 11.15], [-0.01, 13.64, 11.11], [-0.62, 15.9, 10.76], [2.16, 2.92, 11.08]]}, "run_times": ["search for forms and paths on the learned potential PET-MAD, 8 runs (107 to 435 atoms): 3 to 6,841 s each on 8 vCPUs (AMD EPYC, Intel Xeon).", "search for forms and paths on the learned potential PET-MAD, 2 runs (434 to 436 atoms): 3,800 to 23,347 s each on 60 vCPUs (AMD EPYC, Intel Xeon).", "force constants on the learned potential PET-MAD, from which DFT's optimiser starts, 33 runs (434 to 435 atoms): 58 to 186 s each on 32 vCPUs (AMD EPYC, Intel Xeon).", "r²SCAN relaxations of forms, paths and saddles in the DFT code, 36 runs (434 to 435 atoms): 25 to 266 s each on one H100.", "search for forms and paths on the learned potential PET-MAD, 7 runs (434 to 435 atoms): 2 to 662 s each on 32 vCPUs (AMD EPYC, Intel Xeon).", "r²SCAN single point, with a search for lower electronic states, in the DFT code, 16 runs (108 to 435 atoms): 38 to 350 s each on one H100.", "PBEsol stresses of the perfect crystal, for its lattice, in the DFT code (1 atoms): 4 s on 16 vCPUs (AMD EPYC).", "PBEsol single point, with a search for lower electronic states, in the DFT code, 10 runs (107 to 435 atoms): 24 to 93 s each on one H100.", "RPBE stresses of the perfect crystal, for its lattice, in the DFT code (1 atoms): 5 s on 16 vCPUs (AMD EPYC).", "RPBE single point, with a search for lower electronic states, in the DFT code, 10 runs (107 to 435 atoms): 24 to 128 s each on one H100.", "r²SCAN relaxations of forms, paths and saddles in the DFT code, 5 runs (107 to 108 atoms): 200 to 435 s each on 8 vCPUs (AMD EPYC, AMD EPYC 9755).", "r²SCAN single point, with a search for lower electronic states, in the DFT code, 4 runs (107 atoms): 656 to 791 s each on 16 vCPUs (AMD EPYC, Intel Xeon, Intel Xeon 6975P-C)."]}